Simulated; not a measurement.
{"material": "F-43m BP(110) on Pnma Ca₃SiO(001)", "family": "junctions of semiconductors and insulators", "design": {"substrate": "Ca3SiO", "film": "BP", "fit": 1}, "method": "One abrupt interface between two stoichiometric slabs in vacuum, at 0 K, with the film strained to the substrate. Indices are on the axes of each space group's standard setting. Each crystal was relaxed beforehand in r²SCAN+rVV10 in VASP. The learned potential PET-MAD ranked its faces and endings, and with D3 chose the arrangement, and but for magnetic metals and some other magnets set the film's thinning and inner displacements and each slab's far face, which DFT holds as they are. r²SCAN+rVV10 in our DFT code (PAW, 480 eV, dipole correction) relaxed up to 6 Å on each side of the interface, and the same atoms of each slab alone, for up to three pairs of endings. The values are those of the pair with the highest work of separation less the cost of its two cuts, which is the potential's less what the bare slabs gain in DFT. Band edges are those of the unstrained bulk crystals in HSE06, plus any spin–orbit shift from r²SCAN in VASP, lined up by the atoms' potentials in each slab's middle, and followed to the interface along any field there.", "check_against_measurements": {"summary": "The valence offsets were compared with published measurements on 103 pairs, whatever face was measured, and the conduction offsets on 40, many of them derived from measured gaps. They were 0.91 and 0.93 eV off (root mean square). Half of the valence offsets were within 0.38 eV, but 19 missed by over 1 eV, and the worst by 3.9 eV. Sorted afterwards, those with a face that is said to be made neutral by a partly filled plane, or with a warning of a field, did no better than predicting no change, and those with a gap of over 6 eV were about 1.2 eV off. The work and the dipole are unchecked. About a fifth of the library was added after this comparison: most of its magnets, ordered alloys and semimetals, every crystal of over 24 atoms, and those with Pr, Nd or a noble gas.", "properties": {"valence offset": {"bar": "missed, with a mean error in a change of 0.92 eV, against a bar of 0.35 and 1.76 for predicting no change", "least_change_taken_as_resolved": "0.95 eV"}, "conduction offset": {"bar": "missed, with a mean error in a change of 0.70 eV, against a bar of 0.35 and 1.42 for predicting no change", "least_change_taken_as_resolved": "0.95 eV"}}}, "known_limit": "Our DFT code often warns that a k-mesh, which is shifted off Γ, lacks the crystal's symmetry. For 107 bulk crystals with that warning, the HSE06 gaps were within 0.1 eV of VASP's. Its effect on the slabs is untested.", "warnings": ["Nothing tests how far the two crystals would react in time, or whether this interface could be grown. Other faces, endings or oxygen contents can give very different values."], "caution": "Some of these results are doubtful; see the notes after them.", "substrate": {"formula": "Ca3SiO", "space_group": "Pnma", "lattice_lengths_A": [6.632, 9.374, 6.652], "face": "(001)", "cells_in_the_ending": 1, "outer_planes_before_relaxing": "Ca₂, CaSi₂O₂ at 1.6 Å, Ca at 1.8 Å (the cut goes through a plane of Ca₄, and leaves it partly filled, with Ca₂)", "on_the_relaxed_bare_face": "each element's outermost atom lies at a depth of 0.0 Å for Ca, 1.2 Å for O and 1.4 Å for Si", "hse06_gap_eV": 0.55, "r2scan_rvv10_gap_without_spin_orbit_coupling_eV": 0.27, "spin_orbit_coupling_included": false, "bare_ionisation_energy_eV": 1.95, "bare_electron_affinity_eV": 1.4}, "film": {"formula": "BP", "space_group": "F-43m", "lattice_lengths_A": [4.527, 4.527, 4.527], "face": "(110)", "cells_in_the_ending": 1, "outer_planes_before_relaxing": "BP, BP at 1.6 Å", "on_the_relaxed_bare_face": "each element's outermost atom lies at a depth of 0.0 Å for P and 0.4 Å for B", "note": "The lattice lengths are the unstrained crystal's, and the bare levels the strained film's.", "hse06_gap_eV": 1.95, "r2scan_rvv10_gap_without_spin_orbit_coupling_eV": 1.38, "spin_orbit_coupling_included": false, "bare_ionisation_energy_eV": 6.39, "bare_electron_affinity_eV": 4.44}, "fit": "4 cells of BP(110) on 1 of Ca₃SiO(001), with [1-10] along [100], in 62.2 Å² and 182 atoms; the film is strained by +3.6% and +3.5% in the plane and −0.9% along its normal", "values": {"valence_offset_eV": -1.65, "conduction_offset_eV": -0.25, "work_of_separation_J_per_m2": 1.04, "shortest_distance_across_A": 2.94, "interface_dipole_eV": 2.79, "alignment": "staggered (type II), with the lower conduction edge in BP and the higher valence edge in Ca₃SiO"}, "standard_errors": {"work_of_separation_J_per_m2": 0.01, "valence_offset_eV": 0.2, "conduction_offset_eV": 0.2, "interface_dipole_eV": 0.2, "shortest_distance_across_A": 0.06}, "definitions": {"valence_offset_eV": "The film's valence edge less the substrate's.", "conduction_offset_eV": "The film's conduction edge less the substrate's.", "work_of_separation_J_per_m2": "The energy to part the interface into two relaxed slabs, with the film still strained.", "shortest_distance_across_A": "The shortest distance between an atom of the substrate and one of the film.", "interface_dipole_eV": "How far joining raises the film's levels against the substrate's, from where a common vacuum level puts them.", "standard_errors": "Rough allowances for tied endings, a field in a slab, charge in r²SCAN's bands or a semimetal's gap on the k-mesh. They aren't statistical, and leave out the method's own error."}, "search": ["the learned potential PET-MAD, with D3's dispersion, relaxed 32 placings of 3 pairs of endings, and has a work of separation of 1.33 J/m² for this one", "Ca₃SiO ends, before relaxing and in one cell of its face, in Ca₂, CaSi₂O₂ at 1.6 Å, Ca at 1.8 Å (the cut goes through a plane of Ca₄, and leaves it partly filled, with Ca₂)", "BP ends, before relaxing and in one cell of its face, in BP, BP at 1.6 Å"], "other_endings": ["in the same DFT with Ca₃SiO ending in Ca₂, CaSi₂O₂ at 1.7 Å, Ca at 1.9 Å (the cut goes through a plane of Ca₄, and leaves it partly filled, with Ca₂), which ranks 0.02 J/m² behind: valence offset −1.64 eV, conduction offset −0.24 eV, dipole +2.78 eV and work of separation 1.05 J/m², with a bare ionisation energy of 1.96 eV for Ca₃SiO and B–Ca nearest across (its joined cell's furthest atom, of Ca, moved 0.69 Å; less sure, for charge in r²SCAN's own bands)", "in the same DFT with Ca₃SiO ending in Ca₂, CaSi₂O₂ at 1.7 Å, Ca at 1.9 Å (the cut goes through a plane of Ca₄, and leaves it partly filled, with Ca₂), which ranks 0.06 J/m² behind: valence offset −1.70 eV, conduction offset −0.30 eV, dipole +2.74 eV and work of separation 1.01 J/m², with a bare ionisation energy of 1.95 eV for Ca₃SiO and B–Ca nearest across (its joined cell's furthest atom, of Ca, moved 2.26 Å; less sure, for a field in a slab, charge in r²SCAN's own bands, a rearranged joined cell, a rearranged bare slab and the start of a reaction or of mixing)", "another pair of endings ties with the first, in this ranking or in the potential's alone, so its values could have come first"], "bonding": "shortest distance across 2.94 Å (B–Ca, the film's atom first); contacts within 1.17 times their covalent radii and 0.7 Å of both atoms' shortest: B–Ca 3.2 per nm² at 2.94–2.96 Å, P–Ca 9.7 per nm² at 2.96–3.10 Å", "structure": {"cell_A": [[6.632, 0.0, 0.0], [0.0, 9.374, 0.0], [0.0, 0.0, 60.48]], "symbols": "Ca Ca Ca Si O O Si Ca Ca Ca Ca Ca Ca Si O O Si Ca Ca Ca Ca Ca Ca Si O O Si Ca Ca Ca Ca Ca Ca Si O O Si Ca Ca Ca Ca Ca Ca Si O O Si Ca Ca Ca Ca Ca Ca Si O O Si Ca Ca Ca Ca Ca Ca Si O O Si Ca Ca Ca B P B P B P B P B P B P B P B P B P B P B P B P B P B P B P B P B P B P B P B P B P B P B P B P B P B P B P B P B P B P B P B P B P B P B P B P B P B P B P B P B P B P B P B P B P B P B P B P B P B P B P B P B P B P B P B P", "substrate_atoms": 70, "positions_from_the_learned_potential_A": [[1.15, 0.0, 7.68], [1.15, 4.69, 7.68], [3.47, 7.03, 8.75], [0.1, 2.34, 9.05], [3.13, 4.71, 8.87], [3.13, 9.35, 8.87], [0.13, 7.03, 9.11], [3.38, 2.34, 8.93], [5.11, 9.33, 10.33], [5.11, 4.73, 10.33], [1.83, 9.25, 10.76], [1.83, 4.8, 10.76], [6.63, 2.34, 12.06], [3.39, 7.03, 12.22], [0.0, 4.67, 12.24], [0.0, 0.01, 12.24], [3.33, 2.35, 12.22], [6.56, 7.03, 12.37], [4.93, 0.16, 13.82], [4.93, 4.53, 13.82], [1.61, 0.16, 13.91], [1.61, 4.53, 13.91], [3.31, 7.03, 15.31], [6.62, 2.34, 15.53], [3.32, 4.69, 15.53], [3.32, 0.0, 15.53], [0.02, 7.03, 15.53], [3.32, 2.34, 15.75], [5.02, 9.22, 17.15], [5.02, 4.84, 17.15], [1.7, 9.22, 17.24], [1.7, 4.84, 17.24], [0.0, 2.34, 18.64], [3.33, 7.03, 18.85], [0.0, 4.69, 18.86], [0.0, 0.0, 18.86], [3.3, 2.34, 18.86], [6.63, 7.03, 19.07], [4.93, 0.16, 20.47], [4.93, 4.53, 20.47], [1.61, 0.16, 20.56], [1.61, 4.53, 20.56], [3.31, 7.03, 21.96], [6.62, 2.34, 22.18], [3.32, 4.69, 22.18], [3.32, 0.0, 22.18], [0.02, 7.03, 22.18], [3.32, 2.34, 22.4], [5.02, 9.22, 23.8], [5.02, 4.84, 23.8], [1.7, 9.22, 23.89], [1.7, 4.84, 23.89], [0.03, 2.34, 25.37], [3.31, 7.04, 25.39], [6.62, 4.7, 25.44], [6.62, 9.35, 25.44], [3.27, 2.35, 25.42], [0.02, 7.03, 25.61], [4.77, 0.06, 27.06], [4.77, 4.63, 27.06], [1.51, 0.04, 27.4], [1.51, 4.65, 27.4], [3.07, 7.05, 29.19], [6.44, 2.31, 28.48], [3.38, 4.7, 28.83], [3.38, 0.03, 28.83], [6.44, 6.99, 28.53], [3.04, 2.36, 29.25], [5.48, 9.29, 30.22], [5.47, 4.59, 30.22], [0.63, 8.93, 52.37], [5.6, 0.49, 52.8], [5.6, 1.68, 51.16], [0.63, 7.48, 51.16], [0.63, 8.72, 49.56], [5.6, 0.51, 49.56], [5.6, 1.69, 47.98], [0.63, 7.53, 47.98], [0.63, 8.72, 46.39], [5.6, 0.5, 46.39], [5.6, 1.69, 44.8], [0.63, 7.53, 44.8], [0.63, 8.72, 43.22], [5.6, 0.5, 43.22], [5.6, 1.69, 41.63], [0.63, 7.53, 41.63], [0.63, 8.72, 40.05], [5.6, 0.5, 40.05], [5.6, 1.69, 38.46], [0.63, 7.53, 38.46], [0.63, 8.72, 36.88], [5.6, 0.49, 36.87], [5.61, 1.7, 35.3], [0.63, 7.53, 35.29], [0.64, 8.71, 33.72], [5.61, 0.45, 33.69], [5.62, 1.87, 32.45], [0.62, 7.53, 32.04], [0.63, 4.25, 52.37], [5.6, 5.18, 52.8], [5.6, 6.37, 51.16], [0.63, 2.79, 51.16], [0.63, 4.04, 49.56], [5.6, 5.19, 49.56], [5.6, 6.37, 47.98], [0.63, 2.85, 47.98], [0.63, 4.03, 46.39], [5.6, 5.19, 46.39], [5.6, 6.37, 44.8], [0.63, 2.85, 44.8], [0.63, 4.03, 43.22], [5.6, 5.19, 43.22], [5.6, 6.37, 41.63], [0.63, 2.85, 41.63], [0.63, 4.03, 40.05], [5.6, 5.19, 40.05], [5.6, 6.37, 38.46], [0.63, 2.85, 38.46], [0.63, 4.03, 36.88], [5.6, 5.18, 36.88], [5.61, 6.39, 35.3], [0.64, 2.84, 35.29], [0.64, 4.02, 33.71], [5.61, 5.14, 33.7], [5.61, 6.56, 32.46], [0.63, 2.84, 32.04], [3.95, 8.93, 52.37], [2.29, 0.49, 52.8], [2.29, 1.68, 51.16], [3.95, 7.48, 51.16], [3.95, 8.72, 49.56], [2.29, 0.51, 49.56], [2.28, 1.69, 47.98], [3.94, 7.53, 47.98], [3.94, 8.72, 46.39], [2.28, 0.5, 46.39], [2.28, 1.69, 44.8], [3.94, 7.53, 44.8], [3.94, 8.72, 43.22], [2.28, 0.5, 43.22], [2.28, 1.69, 41.63], [3.94, 7.53, 41.63], [3.94, 8.72, 40.05], [2.28, 0.5, 40.05], [2.28, 1.69, 38.46], [3.94, 7.53, 38.46], [3.94, 8.72, 36.88], [2.29, 0.5, 36.88], [2.29, 1.69, 35.3], [3.94, 7.53, 35.29], [3.94, 8.73, 33.71], [2.28, 0.46, 33.69], [2.27, 1.88, 32.43], [3.95, 7.49, 32.07], [3.95, 4.25, 52.37], [2.29, 5.18, 52.8], [2.29, 6.37, 51.16], [3.95, 2.79, 51.16], [3.95, 4.04, 49.56], [2.29, 5.19, 49.56], [2.28, 6.37, 47.98], [3.94, 2.85, 47.98], [3.94, 4.03, 46.39], [2.28, 5.19, 46.39], [2.28, 6.37, 44.8], [3.94, 2.85, 44.8], [3.94, 4.03, 43.22], [2.28, 5.19, 43.22], [2.28, 6.37, 41.63], [3.94, 2.85, 41.63], [3.94, 4.03, 40.05], [2.28, 5.19, 40.05], [2.28, 6.37, 38.46], [3.94, 2.85, 38.46], [3.95, 4.03, 36.87], [2.29, 5.18, 36.88], [2.29, 6.38, 35.3], [3.94, 2.84, 35.29], [3.94, 4.04, 33.71], [2.28, 5.15, 33.69], [2.27, 6.57, 32.43], [3.95, 2.8, 32.07]], "relaxed_positions_A": [[1.15, 0.0, 7.68], [1.15, 4.69, 7.68], [3.47, 7.03, 8.75], [0.1, 2.34, 9.05], [3.13, 4.71, 8.87], [3.13, 9.35, 8.87], [0.13, 7.03, 9.11], [3.38, 2.34, 8.93], [5.11, 9.33, 10.33], [5.11, 4.73, 10.33], [1.83, 9.25, 10.76], [1.83, 4.8, 10.76], [6.63, 2.34, 12.06], [3.39, 7.03, 12.22], [0.0, 4.67, 12.24], [0.0, 0.01, 12.24], [3.33, 2.35, 12.22], [6.56, 7.03, 12.37], [4.93, 0.16, 13.82], [4.93, 4.53, 13.82], [1.61, 0.16, 13.91], [1.61, 4.53, 13.91], [3.31, 7.03, 15.31], [6.62, 2.34, 15.53], [3.32, 4.69, 15.53], [3.32, 0.0, 15.53], [0.02, 7.03, 15.53], [3.32, 2.34, 15.75], [5.02, 9.22, 17.15], [5.02, 4.84, 17.15], [1.7, 9.22, 17.24], [1.7, 4.84, 17.24], [0.0, 2.34, 18.64], [3.33, 7.03, 18.85], [0.0, 4.69, 18.86], [0.0, 0.0, 18.86], [3.3, 2.34, 18.86], [6.63, 7.03, 19.07], [4.93, 0.16, 20.47], [4.93, 4.53, 20.47], [1.61, 0.16, 20.56], [1.61, 4.53, 20.56], [3.31, 7.03, 21.96], [6.62, 2.34, 22.18], [3.32, 4.69, 22.18], [3.32, 0.0, 22.18], [0.02, 7.03, 22.18], [3.32, 2.34, 22.4], [5.02, 9.22, 23.8], [5.02, 4.84, 23.8], [1.7, 9.22, 23.89], [1.7, 4.84, 23.89], [0.02, 2.33, 25.38], [3.3, 7.02, 25.43], [6.62, 4.69, 25.46], [6.62, 9.33, 25.46], [3.27, 2.33, 25.43], [0.0, 7.01, 25.61], [4.76, 0.03, 27.05], [4.77, 4.62, 27.05], [1.53, 0.02, 27.38], [1.52, 4.63, 27.38], [3.09, 7.03, 29.17], [6.39, 2.27, 28.47], [3.37, 4.67, 28.83], [3.38, 0.01, 28.83], [6.4, 6.94, 28.55], [3.04, 2.34, 29.23], [5.44, 9.28, 30.19], [5.44, 4.54, 30.19], [0.64, 8.97, 52.39], [5.61, 0.52, 52.83], [5.61, 1.71, 51.19], [0.64, 7.51, 51.18], [0.64, 8.76, 49.59], [5.61, 0.54, 49.59], [5.61, 1.72, 48.0], [0.63, 7.57, 48.0], [0.63, 8.75, 46.41], [5.61, 0.53, 46.41], [5.61, 1.72, 44.83], [0.63, 7.57, 44.83], [0.63, 8.75, 43.24], [5.61, 0.53, 43.24], [5.61, 1.72, 41.65], [0.63, 7.57, 41.65], [0.63, 8.75, 40.07], [5.61, 0.53, 40.07], [5.61, 1.72, 38.48], [0.63, 7.57, 38.48], [0.63, 8.75, 36.89], [5.61, 0.53, 36.89], [5.61, 1.73, 35.3], [0.63, 7.57, 35.3], [0.64, 8.76, 33.74], [5.62, 0.51, 33.7], [5.63, 1.88, 32.36], [0.62, 7.61, 32.07], [0.64, 4.28, 52.39], [5.61, 5.21, 52.83], [5.61, 6.4, 51.19], [0.64, 2.82, 51.18], [0.64, 4.07, 49.59], [5.61, 5.23, 49.59], [5.61, 6.41, 48.0], [0.63, 2.88, 48.0], [0.63, 4.06, 46.41], [5.61, 5.22, 46.41], [5.61, 6.41, 44.83], [0.63, 2.88, 44.83], [0.63, 4.06, 43.24], [5.61, 5.22, 43.24], [5.61, 6.41, 41.65], [0.63, 2.88, 41.65], [0.63, 4.06, 40.07], [5.61, 5.22, 40.07], [5.61, 6.41, 38.48], [0.63, 2.88, 38.48], [0.63, 4.06, 36.89], [5.61, 5.22, 36.89], [5.61, 6.41, 35.3], [0.63, 2.88, 35.3], [0.64, 4.07, 33.72], [5.62, 5.2, 33.69], [5.63, 6.57, 32.33], [0.62, 2.9, 32.06], [3.95, 8.97, 52.39], [2.29, 0.52, 52.83], [2.3, 1.71, 51.19], [3.95, 7.51, 51.18], [3.95, 8.76, 49.59], [2.29, 0.54, 49.59], [2.29, 1.72, 48.0], [3.95, 7.57, 48.0], [3.95, 8.75, 46.41], [2.29, 0.53, 46.41], [2.29, 1.72, 44.83], [3.95, 7.57, 44.83], [3.95, 8.75, 43.24], [2.29, 0.53, 43.24], [2.29, 1.72, 41.65], [3.95, 7.57, 41.65], [3.95, 8.75, 40.07], [2.29, 0.53, 40.07], [2.29, 1.72, 38.48], [3.95, 7.57, 38.48], [3.95, 8.75, 36.89], [2.29, 0.53, 36.89], [2.29, 1.73, 35.31], [3.95, 7.57, 35.29], [3.94, 8.77, 33.71], [2.28, 0.52, 33.7], [2.27, 1.95, 32.43], [3.96, 7.53, 32.09], [3.95, 4.28, 52.39], [2.29, 5.21, 52.83], [2.3, 6.4, 51.19], [3.95, 2.82, 51.18], [3.95, 4.07, 49.59], [2.29, 5.23, 49.59], [2.29, 6.41, 48.0], [3.95, 2.88, 48.0], [3.95, 4.06, 46.41], [2.29, 5.22, 46.41], [2.29, 6.41, 44.83], [3.95, 2.88, 44.83], [3.95, 4.06, 43.24], [2.29, 5.22, 43.24], [2.29, 6.41, 41.65], [3.95, 2.88, 41.65], [3.95, 4.06, 40.07], [2.29, 5.22, 40.07], [2.29, 6.41, 38.48], [3.95, 2.88, 38.48], [3.95, 4.06, 36.89], [2.29, 5.22, 36.89], [2.29, 6.42, 35.3], [3.95, 2.88, 35.29], [3.94, 4.09, 33.71], [2.28, 5.21, 33.69], [2.27, 6.65, 32.43], [3.96, 2.83, 32.1]], "largest_force_eV_per_A": 0.069}, "notes_on_the_results": {"warnings": ["Ca₃SiO's bare levels, and so the dipole, are those of its partly filled plane, and may be far from a real surface's. So may the line-up, where the crystals hardly bond.", "In r²SCAN's narrower gaps the two crystals' bands overlap, so charge that passes between them may make the offsets too small."]}, "run_times": ["structure search with the learned potential PET-MAD and D3 (182 atoms): 474 s on 16 vCPUs (Intel Xeon).", "r²SCAN+rVV10 potentials and edges of a bulk crystal in our DFT code, 2 runs (2 to 20 atoms): 6 s each on 16 vCPUs (AMD EPYC, Intel Xeon).", "HSE06 band edges of a bulk crystal in our DFT code (20 atoms): 9 s on 60 vCPUs (AMD EPYC).", "HSE06 band edges of a bulk crystal in our DFT code (2 atoms): 7 s on 16 vCPUs (Intel Xeon).", "r²SCAN+rVV10 relaxation of a slab in our DFT code, 4 runs (112 to 182 atoms): 207 to 880 s each on 16 vCPUs (AMD EPYC, Intel Xeon).", "r²SCAN+rVV10 single point of a slab in our DFT code, 4 runs (112 to 182 atoms): 32 to 202 s each on 16 vCPUs (AMD EPYC, Intel Xeon).", "r²SCAN+rVV10 relaxation of a slab in our DFT code, 3 runs (70 atoms): 308 to 625 s each on 16 vCPUs (Intel Xeon).", "r²SCAN+rVV10 single point of a slab in our DFT code, 3 runs (70 atoms): 87 to 143 s each on 16 vCPUs (AMD EPYC, Intel Xeon)."]}